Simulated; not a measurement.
{"material": "Fm-3m PbSe(100) on P4/nmm BiOCl(001)", "family": "junctions of semiconductors and insulators", "design": {"substrate": "BiOCl", "film": "PbSe", "fit": 1}, "method": "One abrupt interface between two stoichiometric slabs in vacuum, at 0 K, with the film strained to the substrate. Indices are on the axes of each space group's standard setting. Each crystal was relaxed beforehand in r²SCAN+rVV10 in VASP. The learned potential PET-MAD ranked its faces and endings, and with D3 chose the arrangement, and but for magnetic metals and some other magnets set the film's thinning and inner displacements and each slab's far face, which DFT holds as they are. r²SCAN+rVV10 in our DFT code (PAW, 480 eV, dipole correction) relaxed up to 6 Å on each side of the interface, and the same atoms of each slab alone, for up to three pairs of endings. The values are those of the pair with the highest work of separation less the cost of its two cuts, which is the potential's less what the bare slabs gain in DFT. Band edges are those of the unstrained bulk crystals in HSE06, plus any spin–orbit shift, lined up by the atoms' potentials in each slab's middle, and followed to the interface along any field there. The spin–orbit shifts of BiOCl and PbSe are HSE06's own, on that build. They're how far the whole zone's edges move, against the mean potential, when the coupling is turned on.", "check_against_measurements": {"summary": "The valence offsets were compared with published measurements on 103 pairs, whatever face was measured, and the conduction offsets on 40, many of them derived from measured gaps. They were 0.91 and 0.93 eV off (root mean square). Half of the valence offsets were within 0.38 eV, but 19 missed by over 1 eV, and the worst by 3.9 eV. Sorted afterwards, those with a face that is said to be made neutral by a partly filled plane, or with a warning of a field, did no better than predicting no change, and those with a gap of over 6 eV were about 1.2 eV off. The work and the dipole are unchecked. About a fifth of the library was added after this comparison: most of its magnets, ordered alloys and semimetals, every crystal of over 24 atoms, and those with Pr, Nd or a noble gas.", "properties": {"valence offset": {"bar": "missed, with a mean error in a change of 0.92 eV, against a bar of 0.35 and 1.76 for predicting no change", "least_change_taken_as_resolved": "0.95 eV"}, "conduction offset": {"bar": "missed, with a mean error in a change of 0.70 eV, against a bar of 0.35 and 1.42 for predicting no change", "least_change_taken_as_resolved": "0.95 eV"}}}, "known_limit": "Our DFT code often warns that a k-mesh, which is shifted off Γ, lacks the crystal's symmetry. For 107 bulk crystals with that warning, the HSE06 gaps were within 0.1 eV of VASP's. Its effect on the slabs is untested.", "warnings": ["Nothing tests how far the two crystals would react in time, or whether this interface could be grown. Other faces, endings or oxygen contents can give very different values."], "caution": "Some of these results are doubtful; see the notes after them.", "substrate": {"formula": "BiOCl", "space_group": "P4/nmm", "lattice_lengths_A": [3.893, 3.893, 7.352], "face": "(001)", "cells_in_the_ending": 1, "outer_planes_before_relaxing": "Cl, Bi at 1.3 Å, O₂ at 2.6 Å", "on_the_relaxed_bare_face": "each element's outermost atom lies at a depth of 0.0 Å for Cl, 1.4 Å for Bi and 2.6 Å for O", "hse06_gap_eV": 3.24, "r2scan_rvv10_gap_without_spin_orbit_coupling_eV": 3.0, "spin_orbit_coupling_included": true, "bare_ionisation_energy_eV": 8.23, "bare_electron_affinity_eV": 4.98}, "film": {"formula": "PbSe", "space_group": "Fm-3m", "lattice_lengths_A": [6.145, 6.145, 6.145], "face": "(100)", "cells_in_the_ending": 1, "outer_planes_before_relaxing": "PbSe, PbSe at 3.1 Å", "on_the_relaxed_bare_face": "each element's outermost atom lies at a depth of 0.0 Å for Se and 0.0 Å for Pb", "note": "The lattice lengths are the unstrained crystal's, and the bare levels the strained film's.", "hse06_gap_eV": 0.15, "r2scan_rvv10_gap_without_spin_orbit_coupling_eV": 0.57, "spin_orbit_coupling_included": true, "bare_ionisation_energy_eV": 4.46, "bare_electron_affinity_eV": 4.3}, "fit": "4 cells of PbSe(100) on 5 of BiOCl(001), with [01-1] along [120], in 75.8 Å² and 154 atoms; the film is strained by +0.2% and +0.2% in the plane and +0.2% along its normal", "values": {"valence_offset_eV": null, "conduction_offset_eV": null, "work_of_separation_J_per_m2": 0.27, "shortest_distance_across_A": 3.3, "interface_dipole_eV": null, "alignment": null}, "standard_errors": {"valence_offset_eV": null, "conduction_offset_eV": null, "interface_dipole_eV": null}, "definitions": {"valence_offset_eV": "The film's valence edge less the substrate's.", "conduction_offset_eV": "The film's conduction edge less the substrate's.", "work_of_separation_J_per_m2": "The energy to part the interface into two relaxed slabs, with the film still strained.", "shortest_distance_across_A": "The shortest distance between an atom of the substrate and one of the film.", "interface_dipole_eV": "How far joining raises the film's levels against the substrate's, from where a common vacuum level puts them.", "standard_errors": "Rough allowances for tied endings, a field in a slab, charge in r²SCAN's bands or a semimetal's gap on the k-mesh. They aren't statistical, and leave out the method's own error."}, "search": ["the learned potential PET-MAD, with D3's dispersion, relaxed 32 placings, and has a work of separation of 0.39 J/m² for this one", "BiOCl ends, before relaxing and in one cell of its face, in Cl, Bi at 1.3 Å, O₂ at 2.6 Å", "PbSe ends, before relaxing and in one cell of its face, in PbSe, PbSe at 3.1 Å"], "other_endings": [], "bonding": "shortest distance across 3.30 Å (Pb–Cl, the film's atom first); contacts within 1.17 times their covalent radii and 0.7 Å of both atoms' shortest: none", "structure": {"cell_A": [[3.893, 7.786, 0.0], [-7.786, 3.893, 0.0], [0.0, 0.0, 57.6]], "symbols": "Cl Bi O O Bi Cl Cl Bi O O Bi Cl Cl Bi O O Bi Cl Cl Bi O O Bi Cl Cl Bi O O Bi Cl Cl Bi O O Bi Cl Cl Bi O O Bi Cl Cl Bi O O Bi Cl Cl Bi O O Bi Cl Cl Bi O O Bi Cl Cl Bi O O Bi Cl Cl Bi O O Bi Cl Cl Bi O O Bi Cl Cl Bi O O Bi Cl Cl Bi O O Bi Cl Pb Se Pb Se Pb Se Pb Se Pb Se Pb Se Pb Se Pb Se Pb Se Pb Se Pb Se Pb Se Pb Se Pb Se Pb Se Pb Se Pb Se Pb Se Pb Se Pb Se Pb Se Pb Se Pb Se Pb Se Pb Se Pb Se Pb Se Pb Se Pb Se Pb Se Pb Se Pb Se", "substrate_atoms": 90, "positions_from_the_learned_potential_A": [[-1.95, 3.9, 6.53], [-3.9, 5.84, 7.91], [-3.89, 3.9, 9.16], [-1.95, 5.84, 9.16], [-1.95, 3.9, 10.41], [-3.89, 5.84, 11.75], [-1.95, 3.89, 13.92], [-3.89, 5.84, 15.25], [-3.89, 3.89, 16.51], [-1.95, 5.84, 16.51], [-1.95, 3.89, 17.77], [-3.89, 5.84, 19.1], [-1.95, 3.89, 21.28], [-3.9, 5.85, 22.54], [-3.9, 3.89, 23.82], [-1.95, 5.84, 23.82], [-1.95, 3.9, 25.02], [-3.94, 5.77, 26.46], [-1.95, 7.79, 6.53], [-3.9, 9.73, 7.91], [-3.89, 7.79, 9.16], [-1.95, 9.73, 9.16], [-1.95, 7.79, 10.41], [-3.89, 9.73, 11.75], [-1.95, 7.79, 13.92], [-3.89, 9.73, 15.25], [-3.89, 7.79, 16.51], [-1.95, 9.73, 16.51], [-1.95, 7.79, 17.77], [-3.89, 9.73, 19.1], [-1.95, 7.79, 21.28], [-3.9, 9.74, 22.57], [-3.9, 7.79, 23.84], [-1.95, 9.73, 23.84], [-1.94, 7.78, 25.06], [-3.91, 9.74, 26.54], [-5.84, 3.9, 6.53], [-0.0, 1.95, 7.91], [-0.0, 0.0, 9.16], [-5.84, 5.84, 9.16], [-5.84, 3.9, 10.41], [-0.0, 1.95, 11.75], [-5.84, 3.89, 13.92], [-0.0, 1.95, 15.25], [0.0, 0.0, 16.51], [-5.84, 5.84, 16.51], [-5.84, 3.89, 17.77], [-0.0, 1.95, 19.1], [-5.84, 3.89, 21.28], [-0.0, 1.94, 22.55], [-7.78, 3.9, 23.84], [-5.84, 5.84, 23.83], [-5.83, 3.9, 25.06], [0.07, 2.0, 26.47], [1.95, 3.9, 6.53], [-0.0, 5.84, 7.91], [-0.0, 3.9, 9.16], [1.94, 5.84, 9.16], [1.94, 3.9, 10.41], [-0.0, 5.84, 11.75], [1.95, 3.89, 13.92], [-0.0, 5.84, 15.25], [-0.0, 3.89, 16.51], [1.95, 5.84, 16.51], [1.95, 3.89, 17.77], [-0.0, 5.84, 19.1], [1.95, 3.89, 21.28], [0.01, 5.84, 22.54], [0.0, 3.9, 23.83], [1.94, 5.85, 23.84], [1.93, 3.89, 25.05], [-0.06, 5.9, 26.46], [1.95, 7.79, 6.53], [-0.0, 9.73, 7.91], [-0.0, 7.79, 9.16], [-1.95, 1.95, 9.16], [1.94, 7.79, 10.41], [-0.0, 9.73, 11.75], [1.95, 7.79, 13.92], [-0.0, 9.73, 15.25], [-0.0, 7.79, 16.51], [-1.95, 1.95, 16.51], [1.95, 7.79, 17.77], [-0.0, 9.73, 19.1], [1.95, 7.79, 21.28], [-0.02, 9.73, 22.55], [-0.0, 7.79, 23.83], [-1.94, 1.94, 23.82], [1.93, 7.8, 25.05], [0.06, 9.67, 26.48], [-3.01, 6.86, 51.05], [-5.91, 5.87, 51.07], [-5.92, 5.88, 48.17], [-2.99, 6.84, 48.17], [-3.0, 6.85, 44.97], [-5.91, 5.88, 44.97], [-5.91, 5.88, 41.89], [-3.0, 6.85, 41.89], [-3.0, 6.85, 38.81], [-5.91, 5.88, 38.81], [-5.91, 5.88, 35.73], [-3.0, 6.85, 35.73], [-2.98, 6.85, 32.51], [-5.9, 5.87, 32.53], [-5.95, 5.9, 29.56], [-2.96, 6.86, 29.66], [-4.96, 2.97, 51.05], [-3.97, 9.76, 51.07], [-3.97, 9.77, 48.17], [-4.94, 2.95, 48.17], [-4.94, 2.96, 44.97], [-3.97, 9.77, 44.97], [-3.97, 9.77, 41.89], [-4.94, 2.96, 41.89], [-4.94, 2.96, 38.81], [-3.97, 9.77, 38.81], [-3.97, 9.77, 35.73], [-4.94, 2.96, 35.73], [-4.95, 2.96, 32.52], [-3.96, 9.75, 32.64], [-3.99, 9.78, 29.65], [-4.95, 2.96, 29.67], [0.88, 4.92, 51.05], [-2.02, 3.92, 51.07], [-2.02, 3.93, 48.17], [0.9, 4.9, 48.17], [0.9, 4.91, 44.97], [-2.02, 3.93, 44.97], [-2.02, 3.93, 41.89], [0.9, 4.91, 41.89], [0.9, 4.91, 38.81], [-2.02, 3.93, 38.81], [-2.02, 3.93, 35.73], [0.9, 4.91, 35.73], [0.91, 4.89, 32.51], [-2.01, 3.92, 32.49], [-2.06, 3.96, 29.58], [0.93, 4.87, 29.67], [-1.06, 1.03, 51.05], [-0.07, 7.81, 51.07], [-0.08, 7.82, 48.17], [-1.05, 1.0, 48.17], [-1.05, 1.01, 44.97], [-0.08, 7.83, 44.97], [-0.08, 7.83, 41.89], [-1.05, 1.01, 41.89], [-1.05, 1.01, 38.81], [-0.08, 7.83, 38.81], [-0.08, 7.83, 35.73], [-1.05, 1.01, 35.73], [-1.05, 1.0, 32.52], [-0.06, 7.81, 32.53], [-0.09, 7.86, 29.57], [-1.05, 0.98, 29.67]], "relaxed_positions_A": [[-1.95, 3.9, 6.53], [-3.9, 5.84, 7.91], [-3.89, 3.9, 9.16], [-1.95, 5.84, 9.16], [-1.95, 3.9, 10.41], [-3.89, 5.84, 11.75], [-1.95, 3.89, 13.92], [-3.89, 5.84, 15.25], [-3.89, 3.89, 16.51], [-1.95, 5.84, 16.51], [-1.95, 3.89, 17.77], [-3.89, 5.84, 19.1], [-1.95, 3.89, 21.28], [-3.89, 5.85, 22.6], [-3.89, 3.89, 23.85], [-1.95, 5.84, 23.85], [-1.95, 3.89, 25.09], [-3.94, 5.79, 26.44], [-1.95, 7.79, 6.53], [-3.9, 9.73, 7.91], [-3.89, 7.79, 9.16], [-1.95, 9.73, 9.16], [-1.95, 7.79, 10.41], [-3.89, 9.73, 11.75], [-1.95, 7.79, 13.92], [-3.89, 9.73, 15.25], [-3.89, 7.79, 16.51], [-1.95, 9.73, 16.51], [-1.95, 7.79, 17.77], [-3.89, 9.73, 19.1], [-1.95, 7.79, 21.28], [-3.89, 9.73, 22.62], [-3.9, 7.78, 23.86], [-1.94, 9.73, 23.86], [-1.94, 7.78, 25.11], [-3.9, 9.73, 26.47], [-5.84, 3.9, 6.53], [-0.0, 1.95, 7.91], [-0.0, 0.0, 9.16], [-5.84, 5.84, 9.16], [-5.84, 3.9, 10.41], [0.0, 1.95, 11.75], [-5.84, 3.89, 13.92], [0.0, 1.95, 15.25], [0.0, 0.0, 16.51], [-5.84, 5.84, 16.51], [-5.84, 3.89, 17.77], [0.0, 1.95, 19.1], [-5.84, 3.89, 21.28], [-0.0, 1.94, 22.6], [-7.78, 3.9, 23.86], [-5.84, 5.84, 23.86], [-5.83, 3.9, 25.11], [0.05, 1.99, 26.45], [1.95, 3.9, 6.53], [-0.0, 5.84, 7.91], [-0.0, 3.9, 9.16], [1.94, 5.84, 9.16], [1.94, 3.9, 10.41], [0.0, 5.84, 11.75], [1.95, 3.89, 13.92], [0.0, 5.84, 15.25], [0.0, 3.89, 16.51], [1.95, 5.84, 16.51], [1.95, 3.89, 17.77], [0.0, 5.84, 19.1], [1.95, 3.89, 21.28], [0.01, 5.84, 22.6], [0.0, 3.9, 23.85], [1.94, 5.85, 23.86], [1.94, 3.88, 25.11], [-0.05, 5.89, 26.44], [1.95, 7.79, 6.53], [-0.0, 9.73, 7.91], [-0.0, 7.79, 9.16], [-1.95, 1.95, 9.16], [1.94, 7.79, 10.41], [0.0, 9.73, 11.75], [1.95, 7.79, 13.92], [0.0, 9.73, 15.25], [0.0, 7.79, 16.51], [-1.95, 1.95, 16.51], [1.95, 7.79, 17.77], [0.0, 9.73, 19.1], [1.95, 7.79, 21.28], [-0.01, 9.73, 22.6], [-0.0, 7.79, 23.86], [-1.94, 1.94, 23.85], [1.94, 7.79, 25.11], [0.04, 9.69, 26.45], [-3.0, 6.86, 51.08], [-5.9, 5.86, 51.1], [-5.91, 5.87, 48.21], [-2.99, 6.84, 48.2], [-2.99, 6.85, 45.0], [-5.91, 5.87, 45.0], [-5.91, 5.87, 41.92], [-2.99, 6.85, 41.92], [-2.99, 6.85, 38.84], [-5.91, 5.87, 38.84], [-5.91, 5.87, 35.76], [-2.99, 6.85, 35.76], [-2.99, 6.85, 32.6], [-5.91, 5.87, 32.59], [-5.92, 5.88, 29.7], [-2.97, 6.87, 29.7], [-4.95, 2.97, 51.08], [-3.96, 9.75, 51.1], [-3.96, 9.76, 48.21], [-4.93, 2.94, 48.2], [-4.93, 2.95, 45.0], [-3.96, 9.77, 45.0], [-3.96, 9.77, 41.92], [-4.93, 2.95, 41.92], [-4.93, 2.95, 38.84], [-3.96, 9.77, 38.84], [-3.96, 9.77, 35.76], [-4.93, 2.95, 35.76], [-4.94, 2.96, 32.6], [-3.96, 9.77, 32.67], [-3.98, 9.78, 29.77], [-4.95, 2.97, 29.69], [0.89, 4.91, 51.08], [-2.01, 3.91, 51.1], [-2.02, 3.92, 48.21], [0.91, 4.89, 48.2], [0.9, 4.9, 45.0], [-2.02, 3.93, 45.0], [-2.02, 3.93, 41.92], [0.9, 4.9, 41.92], [0.9, 4.9, 38.84], [-2.02, 3.93, 38.84], [-2.02, 3.93, 35.76], [0.9, 4.9, 35.76], [0.9, 4.9, 32.6], [-2.02, 3.93, 32.54], [-2.03, 3.94, 29.67], [0.93, 4.88, 29.7], [-1.06, 1.02, 51.08], [-0.07, 7.81, 51.1], [-0.07, 7.82, 48.21], [-1.04, 1.0, 48.2], [-1.04, 1.01, 45.0], [-0.07, 7.82, 45.0], [-0.07, 7.82, 41.92], [-1.04, 1.01, 41.92], [-1.04, 1.01, 38.84], [-0.07, 7.82, 38.84], [-0.07, 7.82, 35.76], [-1.04, 1.01, 35.76], [-1.05, 1.01, 32.6], [-0.07, 7.82, 32.59], [-0.08, 7.84, 29.7], [-1.06, 0.99, 29.69]], "largest_force_eV_per_A": 0.048}, "notes_on_the_results": {"warnings": ["Spin–orbit coupling may close or invert PbSe's gap, so its edges may be out by a few tenths of an eV.", "The comparison with measurements had no search of the whole zone, and took every spin–orbit shift from r²SCAN, so it doesn't test how the edges of BiOCl and PbSe are found here."], "why_null": "Values of valence_offset_eV, conduction_offset_eV, interface_dipole_eV and alignment that aren't known to be sound are left out."}, "run_times": ["structure search with the learned potential PET-MAD and D3 (154 atoms): 310 s on 16 vCPUs (AMD EPYC).", "r²SCAN+rVV10 potentials and edges of a bulk crystal in our DFT code, 2 runs (2 to 6 atoms): 4 s each on 16 vCPUs (AMD EPYC).", "HSE06 band edges of a bulk crystal in our DFT code, 2 runs (2 to 6 atoms): 6 s each on 16 vCPUs (AMD EPYC).", "r²SCAN+rVV10 relaxation of a slab in our DFT code, 3 runs (64 to 154 atoms): 30 to 454 s each on 16 vCPUs (AMD EPYC, Intel Xeon).", "r²SCAN+rVV10 single point of a slab in our DFT code (154 atoms): 350 s on 60 vCPUs (Intel Xeon).", "r²SCAN+rVV10 single point of a slab in our DFT code, 2 runs (64 to 90 atoms): 110 to 157 s each on 16 vCPUs (AMD EPYC).", "HSE06 band edges of BiOCl, at listed points and over the zone, in our DFT code (6 atoms): 12 s on 16 vCPUs (AMD EPYC).", "HSE06 band edges of BiOCl over the zone, without and with spin–orbit coupling, each started from r²SCAN, in our DFT code (6 atoms): 32 s on 16 vCPUs (Intel Xeon).", "HSE06 band edges of PbSe, at listed points and over the zone, in our DFT code (2 atoms): 9 s on 16 vCPUs (Intel Xeon).", "HSE06 band edges of PbSe over the zone, without and with spin–orbit coupling, each started from r²SCAN, in our DFT code (2 atoms): 41 s on 16 vCPUs (Intel Xeon)."]}